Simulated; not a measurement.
{"formula": "Sr2BiSb2", "space_group": "Immm", "property": "orbital make-up of the electronic states", "method": {"name": "r²SCAN+rVV10, with Löwdin's projections of the states", "program": "our DFT code", "known_error": "In our tests on 61 crystals, our DFT code and VASP agreed within 0.05 eV on a centre and 1 point on a share nine times in ten, but another choice of orbitals often changes a share by 10 to 60% of itself, and typically moves a centre by 0.1 eV, or by 0.3 for an early metal's d and 0.7 for a metal's p."}, "notes": ["Our DFT code projects the states on free atoms' orbitals, made orthogonal by Löwdin's method, and our own script averages over energy, so counts and shares are approximate.", "A shell's centre is the mean energy of the middle 80% of its filled states, over all its element's atoms, and its marks are the means around their 10% and 90% points. Its count includes its share of the bonds, so a formally empty shell has one too.", "Energies are from the Fermi level, and states are counted down to −17 eV. A shell may have gaps between its marks, so its centre is a mean and needn't be a level. Weight in a distant band can pull a mark far out, and the centre too.", "Densities of states are of both spins, and are converged to about 5%, except beside narrow peaks and in dips. Those at the Fermi level are averaged over about 0.1 eV, so beside a steep edge they take in its tail.", "The rest of the states lies in shells that aren't named, such as most elements' outer s, or in no orbital, as between the atoms. Most metals' empty p shells aren't projected on, so their neighbours' counts and shares take in part of that weight.", "The empty d shell of Sr is projected on for the shares, and not for the counts.", "The d shell of Sr is wide enough to take in part of the neighbours' states, so its weight at the Fermi level can be too high.", "These states are calculated without spin–orbit coupling, which would split Bi 6p and Sb 5p."], "values": {"filled_shells": {"Bi 6s": {"electrons_per_atom": 1.9, "centre_eV": -10.85, "lower_mark_eV": -11.7, "upper_mark_eV": -6.0}, "Bi 6p": {"electrons_per_atom": 3.6, "centre_eV": -2.42, "lower_mark_eV": -5.5, "upper_mark_eV": -0.6}, "Sb 5s": {"electrons_per_atom": 1.8, "centre_eV": -8.98, "lower_mark_eV": -10.4, "upper_mark_eV": -5.7}, "Sb 5p": {"electrons_per_atom": 4.1, "centre_eV": -2.23, "lower_mark_eV": -4.5, "upper_mark_eV": -0.7}}, "states_at_the_fermi_level_per_eV_per_atom": 0.42, "mean_states_per_eV_per_atom_in_ranges_from_the_fermi_level": {"−1.5 to 0 eV": 0.55, "−0.3 to 0 eV": 0.46, "0 to 0.3 eV": 0.31, "0 to 1.5 eV": 0.29}, "shares_at_the_fermi_level_percent": {"Sb 5p": 45, "Bi 6p": 26, "Sr 4d": 19, "Sb 5s": 5, "Bi 6s": 2, "the rest": 3}, "states_at_the_fermi_level_per_eV_per_atom_of_its_element": {"Sr 4d": 0.2, "Bi 6s": 0.033, "Bi 6p": 0.53, "Sb 5s": 0.052, "Sb 5p": 0.47}}, "structure": {"cell": {"a": 4.548, "b": 7.707, "c": 9.464}, "sites": [["Sr", "4i", 0, 0, 0.2787], ["Bi", "2b", 0, 0.5, 0.5], ["Sb", "4g", 0, 0.3, 0]], "relaxed_in": "r²SCAN+rVV10", "starting_structure": "a guess, made by putting other elements into another crystal's structure, and relaxing or resizing it with learned potentials"}, "ground_state": {"method": "r²SCAN+rVV10", "program": "our DFT code", "energy_above_hull_meV_per_atom": 4, "magnetic_order": "none"}, "notes_on_the_results": {"notes": ["Within 1.5 eV of the Fermi level the density of states, per eV and atom and averaged over about 0.1 eV, is highest (1.02) at −1.40 eV. It stays above half of that from −2.68 to −1.02 eV, which reaches beyond those 1.5 eV. Within 1.5 eV of the Fermi level it is lowest (0.21) at +0.70 eV."]}, "run_times": {"this_property": ["Our DFT code, r²SCAN+rVV10 single point with density of states, 2 runs (5 atoms, 9×9×9 k-mesh, 17×17×17 k-mesh for the density of states): 29 to 33 s each on 16 vCPUs (AMD EPYC).", "Of these, the runs added for the analysis of the shells (methods run: r²SCAN+rVV10) used 8.8 vCPU-minutes.", "Of these, the runs added for the analysis of the Fermi level (methods run: r²SCAN+rVV10) used 7.7 vCPU-minutes.", "A calculation may also rest on runs that weren't added for it."]}}